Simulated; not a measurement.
{"formula": "K3TcO5", "space_group": "P3_121", "property": "Bader charges", "method": {"name": "r²SCAN, with Bader's analysis of the density", "program": "our DFT code", "known_error": "In our tests on over 100 crystals, our DFT code's and VASP's mean charges of an element differed by 0.01 e in the median, and by about 0.3 e at most, in perchlorates, where our DFT code's match a calculation with all the electrons."}, "notes": ["A Bader charge is not an oxidation state: in a salt it's usually smaller, and in an alloy it also counts how the atoms share the space.", "Our own script averages the atoms' charges, and gives any maximum of the density on a bond between two like atoms of a non-metal or metalloid to those atoms.", "The remaining notes are on the crystal's structure and ground state.", "The gap in r²SCAN is typically 20 to 30% too narrow, by our tests."], "structure": {"cell": {"a": 6.067, "c": 14.487}, "sites": [["K", "3a", 0.2798, 0, "1/3"], ["K", "6c", 0.0779, 0.3707, 0.917], ["Tc", "3b", 0.3827, 0, "5/6"], ["O", "3b", 0.6768, 0, "5/6"], ["O", "6c", 0.1591, 0.8466, 0.9243], ["O", "6c", 0.2281, 0.7012, 0.767]], "relaxed_in": "r²SCAN", "starting_structure": "a guess, made by putting other elements into another crystal's structure, and relaxing or resizing it with learned potentials"}, "values": {"mean_charges_e": {"K": 0.86, "Tc": 2.64, "O": -1.05}, "mean_basin_volumes_Å3": {"K": 19.5, "Tc": 9.9, "O": 17.1}}, "ground_state": {"method": "r²SCAN", "program": "our DFT code", "energy_above_hull_meV_per_atom": 0, "magnetic_order": "none"}, "run_times": {"this_property": ["Our DFT code, r²SCAN single point with Bader charges (27 atoms, 108 k-points): 28 s on 16 vCPUs (Intel Xeon)."]}}